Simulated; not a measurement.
{"property": "wetting of a surface by a metal: the energies of its first pseudomorphic layers", "metal": "Ta", "substrate": "Ir(111)", "series": ["Whole layers on Ir(111), by the metal", "Whole layers of Ta, by the substrate"], "slab": "The slab was cut from the bulk crystal, and its lowest 2 atoms are held. Its cell has 8 atoms.", "method": "Plane-wave PAW DFT in our DFT code, with a dipole correction, a 18×18 k-mesh and 0.15 eV of Gaussian smearing, from which the energies are extrapolated to none. r²SCAN+rVV10 (cutoff 570 eV) chose the structures. PBEsol (420 eV), rev-vdW-DF2 (420 eV) and RPBE (420 eV) relaxed those again wherever they give a value, with no wider search. Each of these has its own lattice constant. r²SCAN+rVV10 in VASP (600 eV) gives single points on r²SCAN+rVV10's structures, for which two starts of the spins were tried. In our DFT code each final energy had a search for lower electronic states with collinear spins, which doesn't try every magnetic order. There is no spin–orbit, zero-point or thermal term, and no vibrations were calculated. The free atom is in each method's lowest state, which needn't be the real atom's.", "search": "Each layer has one atom in the face's smallest cell. It was relaxed from each deep hollow of the best stack so far. Each method then relaxed the best again from a shifted start with no symmetry, while the other places may be saddles. The buried layer began as the first, with its atom and the substrate's top one swapped. The face's smallest cell allows nothing with a longer period, such as a slightly denser or looser layer, a dislocation, a ripple, or an alloy or antiferromagnetic order within a layer, any of which could lie lower. The clean face is unreconstructed too, which favours wetting where the real one reconstructs.", "definitions": "A layer's energy is the best stack's with it less the best without it, for each atom, over the unstrained bulk metal. If the first is negative, a whole layer is lower than large islands on this bare surface, so the metal wets it in equilibrium. If it's positive, this pseudomorphic layer alone doesn't wet.", "known_errors": "This method missed our own mark against measurements. In r²SCAN+rVV10 the first layer's sign gave the observed growth in 29 of 35 pairs, and wrongly said 'wets' in 1 and 'does not wet' in 5, while guessing that metals alone are wetted gets 29. Most of the latter misses are cobalt's. Real growth needn't be in equilibrium, and no nitride or carbide was among those pairs. On twelve of their own faces, metals' layers, which should be zero, were within 0.04 eV of it (about 1% of their cohesive energies). The smallest cell can hold a layer that isn't stable. Growing a stack layer by layer can miss a lower one. ", "layers'_energies_over_the_bulk_metal_eV": {"layer 1": {"r²SCAN+rVV10": -0.06, "PBEsol": -0.05, "rev-vdW-DF2": -0.07, "RPBE": 0.04}, "layer 2": {"r²SCAN+rVV10": 0.22, "PBEsol": 0.21, "rev-vdW-DF2": 0.18, "RPBE": 0.21}, "layer 3": {"r²SCAN+rVV10": 0.44, "PBEsol": 0.41, "rev-vdW-DF2": 0.39, "RPBE": 0.41}}, "agreement_on_the_sign": {"layer 1": "too close to tell, as a value is within 0.04 eV of zero", "layer 2": "all 4 methods agree", "layer 3": "all 4 methods agree"}, "first_layer's_change_of_the_surface_energy_J_per_m2": {"r²SCAN+rVV10": -0.14, "PBEsol": -0.13, "rev-vdW-DF2": -0.16, "RPBE": 0.09}, "first_layer's_binding_against_free_atoms_eV": {"r²SCAN+rVV10": 8.36, "PBEsol": 8.98, "rev-vdW-DF2": 8.32, "RPBE": 7.44, "r²SCAN+rVV10 in VASP": 8.31}, "first_layer_buried_under_the_substrate's_top_layer_over_lying_on_it_eV": {"r²SCAN+rVV10": -1.03, "PBEsol": -0.94, "rev-vdW-DF2": -0.97, "RPBE": -1.03, "r²SCAN+rVV10 in VASP": -1.04}, "free_atom's_unpaired_electrons": {"r²SCAN+rVV10": 3.0, "PBEsol": 3.0, "rev-vdW-DF2": 3.0, "RPBE": 3.0, "r²SCAN+rVV10 in VASP": 3.0}, "bulk_metal_cohesive_energy_eV": {"r²SCAN+rVV10": 8.3, "PBEsol": 8.93, "rev-vdW-DF2": 8.26, "RPBE": 7.48}, "in_r²SCAN+rVV10": {"surface_cell_ang": [[2.711, 0.0], [1.356, 2.348]], "bulk_metal": "bcc, with a = 3.294 Å", "principal_strains_of_the_layers_percent": {"against its own bcc (110)": [0.8, -17.7], "against fcc (111) at the same volume per atom": [-7.6, -7.6]}, "clean_slab": {"work_function_eV": 5.63}, "with 1 layer": {"neighbours_beneath_from_the_first_layer_up": ["3 Ir at 2.75 Å, and straight above Ir at a depth of 4.52 Å"], "top_layer's_other_places_over_this_one_eV": {"3 Ir at 2.76 Å, and straight above Ir at a depth of 6.75 Å": 0.04}, "bader_charges_from_the_first_layer_up_e": [0.45], "Hirshfeld_moments_from_the_first_layer_up_muB": [0.0], "top_layer's_d_band_centre_within_-10_to_8_eV_of_the_Fermi_level_eV": 0.95, "work_function_eV": 5.57, "atoms_ang": ["Ir 1.356 0.783 2.000", "Ir 2.711 1.565 4.214", "Ir 0.000 0.000 6.409", "Ir 1.355 0.782 8.632", "Ir 2.710 1.565 10.846", "Ir -0.001 0.000 13.059", "Ir 1.354 0.782 15.262", "Ir 2.710 1.565 17.528", "Ta 5.421 3.130 19.786"]}, "with 2 layers": {"neighbours_beneath_from_the_first_layer_up": ["1 Ir at 2.76 Å and 2 Ir at 2.77 Å, and straight above Ir at a depth of 4.54 Å", "2 Ta at 2.87 Å"], "top_layer's_other_places_over_this_one_eV": {"1 Ta at 3.04 Å and 2 Ta at 3.05 Å, and straight above Ir at a depth of 4.89 Å": 0.08}, "bader_charges_from_the_first_layer_up_e": [0.52, -0.05], "Hirshfeld_moments_from_the_first_layer_up_muB": [0.0, 0.0], "top_layer's_d_band_centre_within_-10_to_8_eV_of_the_Fermi_level_eV": 1.05, "work_function_eV": 5.52, "atoms_ang": ["Ir 1.356 0.783 2.000", "Ir 2.711 1.565 4.214", "Ir 0.000 -0.001 6.408", "Ir 1.355 0.780 8.629", "Ir 2.711 1.561 10.844", "Ir 0.000 -0.004 13.055", "Ir 1.355 0.779 15.259", "Ir 2.711 1.573 17.522", "Ta 5.422 3.127 19.799", "Ta 8.133 5.514 22.329"]}, "with 3 layers": {"neighbours_beneath_from_the_first_layer_up": ["2 Ir at 2.76 Å and 1 Ir at 2.77 Å, and straight above Ir at a depth of 4.54 Å", "2 Ta at 2.92 Å", "1 Ta at 2.88 Å and 1 Ta at 2.89 Å"], "bader_charges_from_the_first_layer_up_e": [0.48, 0.02, -0.03], "Hirshfeld_moments_from_the_first_layer_up_muB": [0.0, 0.0, 0.0], "top_layer's_d_band_centre_within_-10_to_8_eV_of_the_Fermi_level_eV": 1.03, "work_function_eV": 5.53, "atoms_ang": ["Ir 1.356 0.783 2.000", "Ir 2.711 1.565 4.214", "Ir 0.000 0.000 6.408", "Ir 1.356 0.782 8.629", "Ir 2.712 1.565 10.844", "Ir 0.002 0.000 13.055", "Ir 1.358 0.783 15.258", "Ir 2.715 1.571 17.522", "Ta 5.423 3.126 19.799", "Ta 8.134 5.498 22.390", "Ta 10.174 6.669 24.936"]}, "with the buried layer": {"top_atoms_ang": ["Ir 0.000 0.000 13.040", "Ir 1.356 0.783 15.316", "Ta 2.712 1.566 17.619", "Ir 5.423 3.131 19.815"]}}, "run_times": ["r²SCAN+rVV10 relaxation of a bulk metal in our DFT code, 2 runs (1 atoms): 12 to 18 s each on 8 vCPUs (AMD EPYC).", "r²SCAN+rVV10 relaxation of a clean slab in our DFT code (8 atoms): 131 s on 16 vCPUs (AMD EPYC).", "r²SCAN+rVV10 relaxation of whole layers, with the search for lower states, in our DFT code, 8 runs (9 to 11 atoms): 294 to 424 s each on 8 vCPUs (AMD EPYC).", "r²SCAN+rVV10 relaxation of whole layers from a shifted start, with no symmetry, in our DFT code, 4 runs (9 to 11 atoms): 69 to 111 s each on 8 vCPUs (AMD EPYC).", "PBEsol relaxation of a bulk metal in our DFT code, 2 runs (1 atoms): 8 s each on 8 vCPUs (AMD EPYC).", "PBEsol relaxation of a clean slab in our DFT code (8 atoms): 6 s on 16 vCPUs (AMD EPYC).", "PBEsol relaxation of whole layers, with the search for lower states, in our DFT code, 4 runs (9 to 11 atoms): 96 to 128 s each on 8 vCPUs (AMD EPYC).", "PBEsol relaxation of whole layers from a shifted start, with no symmetry, in our DFT code, 4 runs (9 to 11 atoms): 34 to 68 s each on 8 vCPUs (AMD EPYC).", "rev-vdW-DF2 relaxation of a bulk metal in our DFT code, 2 runs (1 atoms): 7 to 11 s each on 8 vCPUs (AMD EPYC).", "rev-vdW-DF2 relaxation of a clean slab in our DFT code (8 atoms): 7 s on 16 vCPUs (AMD EPYC).", "rev-vdW-DF2 relaxation of whole layers, with the search for lower states, in our DFT code, 4 runs (9 to 11 atoms): 120 to 167 s each on 8 vCPUs (AMD EPYC).", "rev-vdW-DF2 relaxation of whole layers from a shifted start, with no symmetry, in our DFT code, 4 runs (9 to 11 atoms): 37 to 56 s each on 8 vCPUs (AMD EPYC).", "RPBE relaxation of a bulk metal in our DFT code, 2 runs (1 atoms): 9 s each on 8 vCPUs (AMD EPYC).", "RPBE relaxation of a clean slab in our DFT code (8 atoms): 6 s on 16 vCPUs (AMD EPYC).", "RPBE relaxation of whole layers, with the search for lower states, in our DFT code, 4 runs (9 to 11 atoms): 108 to 125 s each on 8 vCPUs (AMD EPYC).", "RPBE relaxation of whole layers from a shifted start, with no symmetry, in our DFT code, 4 runs (9 to 11 atoms): 36 to 81 s each on 8 vCPUs (AMD EPYC).", "r²SCAN+rVV10 single point of a clean slab, with the search for lower states, in our DFT code (8 atoms): 125 s on 16 vCPUs (AMD EPYC).", "r²SCAN+rVV10 states of a free atom in our DFT code (1 atoms): 64 s on 8 vCPUs (AMD EPYC).", "PBEsol single point of a clean slab, with the search for lower states, in our DFT code (8 atoms): 41 s on 16 vCPUs (AMD EPYC).", "PBEsol states of a free atom in our DFT code (1 atoms): 16 s on 8 vCPUs (AMD EPYC).", "rev-vdW-DF2 single point of a clean slab, with the search for lower states, in our DFT code (8 atoms): 41 s on 16 vCPUs (AMD EPYC).", "rev-vdW-DF2 states of a free atom in our DFT code (1 atoms): 31 s on 8 vCPUs (AMD EPYC).", "RPBE single point of a clean slab, with the search for lower states, in our DFT code (8 atoms): 38 s on 16 vCPUs (AMD EPYC).", "RPBE states of a free atom in our DFT code (1 atoms): 17 s on 8 vCPUs (AMD EPYC)."]}